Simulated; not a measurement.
{"property": "cleavage", "host": "SiO2", "host_structure": "rutile-type", "plane": "(1 0 0)", "series": ["The cleavage of rutile-type SiO2", "The cleavage of rutile-type crystals on (1 0 0)"], "definition": "The work of separation is the energy to part the crystal at a cut, per unit area, and so is the sum of the two new faces' energies. The rigid one moves the two sides apart with no atom relaxed, and the traction is its slope with the opening. The cut is the one with the lowest relaxed work that was found in the plane's own cell, and the lowest work also counts any wider cell that was searched. Griffith's toughness is the stress intensity at which a sharp mode-I crack on this plane releases the lowest work, by anisotropic elasticity in plane strain. It is given as a range over the directions of the crack's front. It leaves out lattice trapping and plastic flow, so a ductile metal's real toughness is far higher. The z axis is the plane's normal, so a slab's upper face is (1 0 0).", "method": "r²SCAN in VASP 6.6.1 (a patched build), on 24 atoms that are 16.7 Å thick, in a cell of 2.67 × 4.19 Å, with about 12.5 Å of vacuum once they're apart. The learned potential PET-MAD ranked 5 cuts of the plane's own cell, and searched the lowest for other forms, in 40 relaxations from shakes and bursts of heat. It searched 3 doubled cells and the 2×2 one likewise, for reconstructions and stepped cuts, in 4472 more. r²SCAN then relaxed the starts that are listed, and every value and structure here is DFT's. No atom was added or removed, and a reconstruction of a longer period would be missed. Forms in which N or O pairs as in a molecule were left out, where there was any other. Proposed forms in which a layer peels off were left out, since in a metastable crystal they begin another phase. So were clean faces on which the search's heat or hard shakes had put an atom on another element's site, or sunk one metal below another, which takes diffusion. The slab's middle, with 6 of its atoms, was held as in the crystal. The rest was relaxed on 18 k-points, and the energy is on 48 k-points, with Gaussian smearing of 0.07 eV and, where its faces differ, a dipole correction. A relaxation had that only if the slab has a gap and its two vacuum levels differ by over 1 eV. The closed cell has the same points in the plane, and its cut was opened by lengthening its third vector. All values are from plane waves to 600 eV and the PAW datasets Si and O_GW_new. Stresses were corrected for the basis's Pulay stress. Moments, parallel on each face, were tried on the atoms that lose bonds, in the rigid cut and in any low slab with a gap under 0.6 eV. A magnetic state is given if it's over 4 meV lower, so where moments are just setting in, a traction can be too high by a few per cent of the peak. PBEsol and r²SCAN+rVV10 repeated the key energies, and the traction at r²SCAN's peak, as single points on its structures, strained to their own lattices, but for r²SCAN+rVV10, which is on r²SCAN's. HSE06 repeated the relaxed work on the unstrained structures and 18 k-points, with r²SCAN's change to the finer mesh added. The other functionals had the starting moments of r²SCAN's magnetic states, and tried no others. Bader's charges are from critic2. Neighbours are listed out to 2.15 Å, or to 1.22 times the nearest one's distance if that is more, and gaps are those on the k-mesh. There is no spin–orbit coupling, zero-point motion or temperature.", "known_errors": "On the cases calculated so far, the main method missed its check against published measurements, most of them taken from abstracts or at second hand: Griffith's toughness was off by 31% (0.18 MPa√m) at the median of 37 measured planes of brittle crystals, and too low in 25, and the order was right in 92% of the pairs whose measurements differ by over 30%. The plane of lowest toughness was one that is seen to cleave most readily in 36 of 47 crystals. In a sample of planes, a finer k-mesh or a thicker slab moved the work by under 1%, but by 3% where a face reconstructs deeply. Single points in a second code, our DFT code, on the same structures gave most works within 2%, and all within about 4%. With dispersion a slab still attracts its images: twice the vacuum raised such functionals' works by up to 0.013 J/m², which is 3% of a layered crystal's. A harder search of the wider cells was then added wherever a wider form competes, except in metallic elements, but such a plane may have a still lower one. The traction is that of the cut of the lowest rigid work, and on the learned potential another cut's peak is over 10% lower in 4% of planes.", "rigid_work_of_separation_J_per_m2": {"r2SCAN": 4.8, "PBEsol": 4.53, "r2SCAN+rVV10": 5.37}, "relaxed_work_of_separation_J_per_m2": {"r2SCAN": 2.66, "PBEsol": 2.61, "r2SCAN+rVV10": 3.27, "HSE06": 2.38}, "agreement_on_the_lowest_work": "The methods span 0.89 J/m², or 33% of their mean size.", "peak_traction_GPa": {"r2SCAN": 43.5, "PBEsol": 41.1, "r2SCAN+rVV10": 45.2}, "agreement_on_the_traction": "The methods span 4.1 GPa, or 9% of their mean size.", "opening_at_the_peak_r2SCAN_ang": 0.45, "Griffith_toughness_r2SCAN_MPa_sqrt_m": [1.13, 1.15], "stiffness_along_the_normal_r2SCAN_GPa": 448, "cut": {"bonds_broken_in_the_cell": "2 Si–O of 1.81 Å", "outermost_atoms": "1 O on both faces", "gap_between_its_atomic_planes_ang": 0.47, "bonds_broken_per_nm2": 17.9, "rigid_work_per_broken_bond_r2SCAN_eV": 1.67}, "perfect_crystal_r2SCAN": {"space_group": "P4_2/mnm (136)", "conventional_cell_to_which_the_indices_refer": {"a_ang": 4.186, "c_ang": 2.67}, "gap_eV": 6.51, "atoms": [{"element": "O", "neighbours_ang": "2 Si at 1.760, 1 Si at 1.813", "bader_charge_e": -1.64}, {"element": "Si", "neighbours_ang": "4 O at 1.760, 2 O at 1.813", "bader_charge_e": 3.27}]}, "rigid_opening_r2SCAN": {"columns": ["opening_ang", "energy_J_per_m2", "traction_GPa", "gap_eV"], "rows": ["0 | 0.0 | 0.03 | 6.51", "0.15 | 0.234 | 28.1 | 6.35", "0.3 | 0.765 | 40.8 | 6.12", "0.45 | 1.406 | 43.5 | 5.85", "0.6 | 2.042 | 40.6 | 5.57", "0.8 | 2.778 | 32.8 | 5.23", "1.05 | 3.461 | 22.3 | 4.87", "1.4 | 4.043 | 12.1 | 4.49", "1.9 | 4.447 | 5.29 | 4.16", "2.6 | 4.677 | 1.95 | 4.08", "3.6 | 4.775 | 0.48 | 4.07", "apart | 4.798 | – | 4.11"]}, "starts_on_the_coarser_mesh_r2SCAN": [{"start": "the rigid cut", "work_J_per_m2": 2.66, "ended": "as the one given"}, {"start": "a shake of the best", "work_J_per_m2": 2.66}], "relaxed_slab_r2SCAN": {"slab_gap_eV": 5.59, "ionisation_energy_of_the_highest_filled_level_which_may_be_a_surface_state_eV": 8.9, "outermost_atoms_of_either_face": [{"element": "O", "depth_ang": 0.0, "moved_outwards_ang": 0.08, "moved_sideways_ang": 0.24, "neighbours_ang": "2 Si at 1.682", "bader_charge_e": -1.56}, {"element": "Si", "depth_ang": 0.91, "moved_outwards_ang": -0.01, "moved_sideways_ang": 0.1, "neighbours_ang": "2 O at 1.682, 1 O at 1.720, 2 O at 1.841", "bader_charge_e": 3.21}, {"element": "O", "depth_ang": 1.65, "moved_outwards_ang": 0.06, "moved_sideways_ang": 0.12, "neighbours_ang": "1 Si at 1.763, 2 Si at 1.841", "bader_charge_e": -1.63}, {"element": "O", "depth_ang": 2.2, "moved_outwards_ang": -0.02, "moved_sideways_ang": 0.05, "neighbours_ang": "1 Si at 1.720, 2 Si at 1.771", "bader_charge_e": -1.65}], "structure": {"cell_ang": [[2.67, 0.0, 0.0], [0.0, 4.186, 0.0], [0.0, 0.0, 28.8]], "atoms_ang": ["O -1.335 0.574 6.169", "Si 0.000 0.099 7.074", "O -1.335 3.256 7.815", "O 0.000 1.236 8.364", "Si -1.335 2.099 9.145", "O 0.000 2.908 9.953", "O -1.335 0.817 10.437", "Si 0.000 0.002 11.245", "O -1.335 3.373 12.053", "O 0.000 1.282 12.529", "Si -1.335 2.093 13.340", "O 0.000 2.904 14.152", "O -1.335 0.811 14.622", "Si 0.000 0.000 15.434", "O -1.335 3.375 16.245", "O 0.000 1.280 16.721", "Si -1.335 2.095 17.529", "O 0.000 2.910 18.337", "O -1.335 0.815 18.821", "Si 0.000 0.006 19.629", "O -1.335 3.329 20.410", "O 0.000 1.163 20.959", "Si -1.335 2.192 21.700", "O 0.000 2.667 22.605"]}}, "run_times": ["r²SCAN relaxation of the crystal, in VASP (6 atoms): 101 s on 16 vCPUs (AMD EPYC).", "a search of cuts and their faces on the learned potential PET-MAD (24 atoms): 146 s on 16 vCPUs (AMD EPYC).", "r²SCAN relaxation of a slab, in VASP (24 atoms): 431 s on 16 vCPUs (AMD EPYC).", "r²SCAN relaxation of a slab, from a shake, in VASP (24 atoms): 614 s on 16 vCPUs (AMD EPYC).", "r²SCAN single point of the closed cell, in VASP, 2 runs (24 atoms): 36 to 92 s each on 16 vCPUs (AMD EPYC, Intel Xeon).", "r²SCAN single point of a slab, in VASP, 3 runs (24 atoms): 106 to 342 s each on 16 vCPUs (AMD EPYC, Intel Xeon).", "r²SCAN single point of a partly opened cut, in VASP, 10 runs (24 atoms): 61 to 118 s each on 16 vCPUs (AMD EPYC, Intel Xeon).", "PBEsol relaxation of the crystal, in VASP (6 atoms): 21 s on 16 vCPUs (AMD EPYC).", "PBEsol single point of the closed cell, in VASP (24 atoms): 39 s on 16 vCPUs (AMD EPYC).", "PBEsol single point of a slab, in VASP, 2 runs (24 atoms): 78 to 204 s each on 16 vCPUs (AMD EPYC, Intel Xeon).", "PBEsol single point of a partly opened cut, in VASP (24 atoms): 61 s on 16 vCPUs (AMD EPYC).", "r²SCAN+rVV10 single point of the closed cell, in VASP (24 atoms): 90 s on 16 vCPUs (AMD EPYC).", "r²SCAN+rVV10 single point of a slab, in VASP, 2 runs (24 atoms): 114 to 204 s each on 16 vCPUs (AMD EPYC, Intel Xeon).", "r²SCAN+rVV10 single point of a partly opened cut, in VASP (24 atoms): 198 s on 16 vCPUs (AMD EPYC).", "HSE06 single point of the closed cell, in VASP (24 atoms): 462 s on 32 vCPUs (Intel Xeon).", "HSE06 single point of a slab, in VASP (24 atoms): 1,399 s on 32 vCPUs (AMD EPYC).", "a search of faces in a wider cell on the learned potential PET-MAD, 8 runs (48 to 96 atoms): 806 to 11,490 s each on 16 vCPUs (AMD EPYC, Intel Xeon).", "r²SCAN phonons and stiffness of the unstrained crystal, in VASP (24 atoms): 247 s on 32 vCPUs (AMD EPYC)."]}